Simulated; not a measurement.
{"material": "P4₂/mnm MgF₂(100) on P-1 Mg₂V₂O₇(001)", "family": "junctions of semiconductors and insulators", "design": {"substrate": "Mg2V2O7", "film": "MgF2", "fit": 1}, "method": "One abrupt interface between two stoichiometric slabs in vacuum, at 0 K, with the film strained to the substrate. Each crystal was relaxed beforehand in r²SCAN+rVV10 in VASP. The learned potential PET-MAD ranked its faces and endings, and with D3 chose the arrangement, and but for a ferromagnet set the film's thinning and inner displacements and each slab's far face, which DFT holds as they are. r²SCAN+rVV10 in our DFT code (PAW, 480 eV, dipole correction) relaxed up to 6 Å on each side of the interface, and the same atoms of each slab alone, for up to three pairs of endings. The values are those of the pair with the highest work of separation less what its two cuts cost in the potential. Band edges are those of the unstrained bulk crystals in HSE06, plus any spin–orbit shift from r²SCAN in VASP, lined up by the atoms' potentials in each slab's middle, and followed to the interface along any field there.", "check_against_measurements": {"summary": "The valence offsets were compared with published measurements on 103 pairs, whatever face was measured, and the conduction offsets on 40, many of them derived from measured gaps. They were 0.91 and 0.93 eV off (root mean square). Half of the valence offsets were within 0.38 eV, but 19 missed by over 1 eV, and the worst by 3.9 eV. Sorted afterwards, those with a face that is said to be made neutral by a partly filled plane, or with a warning of a field, did no better than predicting no change, and those with a gap of over 6 eV were about 1.2 eV off. The work and the dipole are unchecked. About a fifth of the library was added after this comparison: most of its magnets, ordered alloys and semimetals, every crystal of over 24 atoms, and those with Pr, Nd or a noble gas.", "properties": {"valence offset": {"bar": "missed, with a mean error in a change of 0.92 eV, against a bar of 0.35 and 1.76 for predicting no change", "least_change_taken_as_resolved": "0.95 eV"}, "conduction offset": {"bar": "missed, with a mean error in a change of 0.70 eV, against a bar of 0.35 and 1.42 for predicting no change", "least_change_taken_as_resolved": "0.95 eV"}}}, "warnings": ["Nothing tests whether the two crystals would react, or whether this interface could be grown. Other faces, endings or oxygen contents can give very different values."], "caution": "Some of these results are doubtful; see the notes after them.", "substrate": {"formula": "Mg2V2O7", "space_group": "P-1", "lattice_lengths_A": [4.923, 5.367, 10.513], "face": "(001)", "cells_in_the_ending": 1, "outer_planes_before_relaxing": "O₂, Mg at 0.4 Å, V at 0.9 Å, O₂ at 1.8 Å", "hse06_gap_eV": 4.22, "spin_orbit_coupling_included": false, "bare_ionisation_energy_eV": 8.21, "bare_electron_affinity_eV": 3.99}, "film": {"formula": "MgF2", "space_group": "P4_2/mnm", "lattice_lengths_A": [4.586, 4.586, 3.027], "face": "(100)", "cells_in_the_ending": 1, "outer_planes_before_relaxing": "F, Mg at 0.9 Å, F at 1.8 Å, F at 2.3 Å", "hse06_gap_eV": 9.63, "spin_orbit_coupling_included": false, "bare_ionisation_energy_eV": 11.55, "bare_electron_affinity_eV": 1.92}, "fit": "4 cells of MgF₂(100) on 2 of Mg₂V₂O₇(001), with [01-1] along [010], in 52.3 Å² and 184 atoms; the film is strained by −1.4% and −4.5% in the plane and +3.6% along its normal", "values": {"valence_offset_eV": -2.74, "conduction_offset_eV": 2.67, "work_of_separation_J_per_m2": 0.78, "shortest_distance_across_A": 1.9, "interface_dipole_eV": 0.6, "alignment": "straddling (type I), with the lower conduction edge in Mg₂V₂O₇ and the higher valence edge in Mg₂V₂O₇"}, "standard_errors": {}, "definitions": {"valence_offset_eV": "The film's valence edge less the substrate's.", "conduction_offset_eV": "The film's conduction edge less the substrate's.", "work_of_separation_J_per_m2": "The energy to part the interface into two relaxed slabs, with the film still strained.", "shortest_distance_across_A": "The shortest distance between an atom of the substrate and one of the film.", "interface_dipole_eV": "How far joining raises the film's levels against the substrate's, from where a common vacuum level puts them."}, "search": ["the learned potential PET-MAD, with D3's dispersion, relaxed 32 placings, and has a work of separation of 0.75 J/m² for this one", "Mg₂V₂O₇ ends, before relaxing and in one cell of its face, in O₂, Mg at 0.4 Å, V at 0.9 Å, O₂ at 1.8 Å", "MgF₂ ends, before relaxing and in one cell of its face, in F, Mg at 0.9 Å, F at 1.8 Å, F at 2.3 Å"], "other_endings": [], "bonding": "shortest distance across 1.90 Å (F–Mg, the film's atom first); contacts within 1.17 times their covalent radii and 0.7 Å of both atoms' shortest: F–Mg 5.7 per nm² at 1.90–2.09 Å, Mg–O 5.7 per nm² at 2.05–2.14 Å, F–V 1.9 per nm² at 2.37 Å", "structure": {"cell_A": [[-0.784, 5.309, 0.0], [-9.846, 0.0, 0.0], [0.0, 0.0, 53.76]], "symbols": "O O Mg V O O O V Mg O O O O Mg V O O O V Mg O O O O Mg V O O O V Mg O O O O Mg V O O O V Mg O O O O Mg V O O O V Mg O O O O Mg V O O O V Mg O O O O Mg V O O O V Mg O O O O Mg V O O O V Mg O O F Mg F F Mg F F Mg F F Mg F F Mg F F Mg F F Mg F F Mg F F Mg F F Mg F F Mg F F Mg F F Mg F F Mg F F Mg F F Mg F F Mg F F Mg F F Mg F F Mg F F Mg F F Mg F F Mg F F Mg F F Mg F F Mg F F Mg F F Mg F F Mg F F Mg F F Mg F F Mg F", "substrate_atoms": 88, "positions_from_the_learned_potential_A": [[-2.29, 3.11, 7.4], [-3.95, 0.85, 7.67], [-0.89, 4.48, 7.98], [-3.37, 2.27, 8.36], [-4.64, 3.26, 8.94], [-2.04, 5.15, 9.35], [-2.68, 2.03, 10.03], [-1.72, 0.67, 10.68], [-4.19, 3.04, 11.17], [-0.33, 1.28, 11.45], [-3.45, 4.9, 11.61], [-0.74, 3.85, 12.44], [-3.01, 2.14, 12.69], [-4.08, 0.38, 12.9], [-1.66, 2.86, 13.46], [-0.61, 1.56, 14.16], [-2.16, 3.76, 14.74], [-4.54, 5.25, 14.91], [-4.84, 1.02, 15.71], [-3.36, 4.24, 16.22], [-4.05, 2.35, 16.39], [-1.34, 0.57, 16.64], [-4.69, 5.25, 17.48], [-1.98, 3.48, 17.73], [-2.67, 1.58, 17.9], [-1.19, 4.8, 18.41], [-1.49, 0.57, 19.21], [-3.87, 2.06, 19.39], [-5.42, 4.26, 19.97], [-4.37, 2.97, 20.66], [-1.17, 0.13, 21.22], [-3.0, 3.66, 21.4], [-0.38, 1.97, 21.68], [-2.59, 0.9, 22.53], [-0.75, 4.55, 22.7], [-1.86, 2.78, 22.92], [-4.37, 5.17, 23.46], [-3.49, 3.69, 24.02], [-4.1, 0.68, 24.76], [-1.34, 2.77, 25.03], [-2.69, 3.69, 25.62], [-0.29, 1.48, 25.99], [-2.38, 5.27, 25.87], [-3.83, 3.03, 26.73], [-7.21, 3.11, 7.4], [-8.87, 0.85, 7.67], [-5.82, 4.48, 7.98], [-8.3, 2.27, 8.36], [-9.57, 3.26, 8.94], [-6.97, 5.15, 9.35], [-7.61, 2.03, 10.03], [-6.64, 0.67, 10.68], [-9.11, 3.04, 11.17], [-5.25, 1.28, 11.45], [-8.37, 4.9, 11.61], [-5.66, 3.85, 12.44], [-7.93, 2.14, 12.69], [-9.0, 0.38, 12.9], [-6.58, 2.86, 13.46], [-5.53, 1.56, 14.16], [-7.08, 3.76, 14.74], [-9.46, 5.25, 14.91], [-9.76, 1.02, 15.71], [-8.28, 4.24, 16.22], [-8.97, 2.35, 16.39], [-6.27, 0.57, 16.64], [-9.61, 5.25, 17.48], [-6.9, 3.48, 17.73], [-7.59, 1.58, 17.9], [-6.12, 4.8, 18.41], [-6.41, 0.57, 19.21], [-8.8, 2.06, 19.39], [-10.35, 4.26, 19.97], [-9.3, 2.97, 20.66], [-6.09, 0.13, 21.22], [-7.96, 3.65, 21.47], [-5.29, 1.96, 21.69], [-7.5, 0.89, 22.54], [-5.73, 4.54, 22.65], [-6.74, 2.75, 22.96], [-9.2, 5.13, 23.49], [-8.17, 3.8, 24.21], [-8.85, 0.68, 24.81], [-6.24, 2.41, 25.18], [-7.43, 3.41, 25.81], [-4.94, 1.36, 26.39], [-6.79, 4.69, 26.69], [-8.5, 2.59, 26.85], [-6.91, 3.93, 46.36], [-5.88, 2.68, 45.39], [-7.68, 2.36, 44.58], [-5.4, 3.73, 43.83], [-6.3, 5.29, 42.99], [-6.42, 1.5, 42.13], [-6.81, 4.16, 41.47], [-5.9, 2.64, 40.6], [-7.63, 2.48, 39.7], [-5.37, 3.8, 39.12], [-6.29, 5.29, 38.22], [-6.43, 1.47, 37.33], [-6.82, 4.12, 36.75], [-5.9, 2.64, 35.85], [-7.63, 2.48, 34.95], [-5.37, 3.8, 34.37], [-6.29, 5.29, 33.47], [-6.44, 1.5, 32.56], [-6.81, 4.15, 31.93], [-5.86, 2.65, 31.03], [-7.54, 2.64, 30.01], [-5.26, 3.78, 29.5], [-6.32, 5.21, 28.7], [-6.22, 1.59, 27.93], [-4.25, 2.6, 46.36], [-3.22, 1.35, 45.39], [-5.03, 1.03, 44.58], [-2.75, 2.41, 43.83], [-3.64, 3.96, 42.99], [-3.76, 0.18, 42.13], [-4.15, 2.83, 41.47], [-3.24, 1.31, 40.6], [-4.97, 1.15, 39.7], [-2.71, 2.48, 39.12], [-3.64, 3.96, 38.22], [-3.78, 0.14, 37.33], [-4.17, 2.79, 36.75], [-3.24, 1.31, 35.85], [-4.97, 1.15, 34.95], [-2.71, 2.48, 34.37], [-3.64, 3.96, 33.47], [-3.77, 0.13, 32.58], [-4.17, 2.8, 31.99], [-3.3, 1.26, 31.08], [-5.05, 1.03, 30.28], [-2.86, 2.5, 29.65], [-3.53, 4.05, 28.49], [-3.82, 0.33, 27.83], [-1.6, 1.28, 46.36], [-0.56, 0.02, 45.39], [-3.15, 5.02, 44.58], [-9.93, 1.08, 43.83], [-0.98, 2.63, 42.99], [-1.88, 4.16, 42.13], [-1.49, 1.5, 41.47], [-1.37, 5.29, 40.6], [-3.1, 5.13, 39.7], [-9.9, 1.15, 39.12], [-0.98, 2.64, 38.22], [-1.9, 4.12, 37.33], [-1.51, 1.47, 36.75], [-1.37, 5.29, 35.85], [-3.1, 5.13, 34.95], [-9.9, 1.15, 34.37], [-0.98, 2.64, 33.47], [-1.91, 4.14, 32.59], [-1.57, 1.48, 32.01], [-0.55, 0.02, 31.17], [-2.97, 5.24, 30.05], [-9.62, 1.4, 30.07], [-1.06, 2.42, 29.05], [-1.63, 3.68, 27.76], [-9.57, 5.26, 46.36], [-8.53, 4.0, 45.39], [-10.34, 3.69, 44.58], [-8.06, 5.06, 43.83], [-8.17, 1.3, 42.99], [-9.07, 2.83, 42.13], [-8.68, 0.17, 41.47], [-8.56, 3.96, 40.6], [-10.29, 3.8, 39.7], [-8.02, 5.13, 39.12], [-8.17, 1.31, 38.22], [-9.09, 2.79, 37.33], [-8.7, 0.14, 36.75], [-8.56, 3.96, 35.85], [-10.29, 3.8, 34.95], [-8.02, 5.13, 34.37], [-8.17, 1.31, 33.47], [-9.09, 2.78, 32.54], [-8.66, 0.07, 32.07], [-8.55, 3.98, 31.05], [-10.32, 3.86, 30.21], [-8.16, 5.13, 29.41], [-8.14, 1.45, 28.56], [-0.3, 1.11, 27.86]], "relaxed_positions_A": [[-2.29, 3.11, 7.4], [-3.95, 0.85, 7.67], [-0.89, 4.48, 7.98], [-3.37, 2.27, 8.36], [-4.64, 3.26, 8.94], [-2.04, 5.15, 9.35], [-2.68, 2.03, 10.03], [-1.72, 0.67, 10.68], [-4.19, 3.04, 11.17], [-0.33, 1.28, 11.45], [-3.45, 4.9, 11.61], [-0.74, 3.85, 12.44], [-3.01, 2.14, 12.69], [-4.08, 0.38, 12.9], [-1.66, 2.86, 13.46], [-0.61, 1.56, 14.16], [-2.16, 3.76, 14.74], [-4.54, 5.25, 14.91], [-4.84, 1.02, 15.71], [-3.36, 4.24, 16.22], [-4.05, 2.35, 16.39], [-1.34, 0.57, 16.64], [-4.69, 5.25, 17.48], [-1.98, 3.48, 17.73], [-2.67, 1.58, 17.9], [-1.19, 4.8, 18.41], [-1.49, 0.57, 19.21], [-3.87, 2.06, 19.39], [-5.42, 4.26, 19.97], [-4.37, 2.97, 20.66], [-1.17, 0.13, 21.22], [-3.0, 3.66, 21.4], [-0.39, 1.97, 21.67], [-2.58, 0.9, 22.54], [-0.75, 4.55, 22.7], [-1.86, 2.78, 22.92], [-4.37, 5.17, 23.46], [-3.5, 3.69, 24.02], [-4.1, 0.68, 24.77], [-1.35, 2.76, 25.01], [-2.68, 3.68, 25.62], [-0.3, 1.48, 26.0], [-2.38, 5.27, 25.86], [-3.84, 3.04, 26.73], [-7.21, 3.11, 7.4], [-8.87, 0.85, 7.67], [-5.82, 4.48, 7.98], [-8.3, 2.27, 8.36], [-9.57, 3.26, 8.94], [-6.97, 5.15, 9.35], [-7.61, 2.03, 10.03], [-6.64, 0.67, 10.68], [-9.11, 3.04, 11.17], [-5.25, 1.28, 11.45], [-8.37, 4.9, 11.61], [-5.66, 3.85, 12.44], [-7.93, 2.14, 12.69], [-9.0, 0.38, 12.9], [-6.58, 2.86, 13.46], [-5.53, 1.56, 14.16], [-7.08, 3.76, 14.74], [-9.46, 5.25, 14.91], [-9.76, 1.02, 15.71], [-8.28, 4.24, 16.22], [-8.97, 2.35, 16.39], [-6.27, 0.57, 16.64], [-9.61, 5.25, 17.48], [-6.9, 3.48, 17.73], [-7.59, 1.58, 17.9], [-6.12, 4.8, 18.41], [-6.41, 0.57, 19.21], [-8.8, 2.06, 19.39], [-10.35, 4.26, 19.97], [-9.3, 2.97, 20.66], [-6.09, 0.13, 21.22], [-7.96, 3.65, 21.47], [-5.29, 1.96, 21.69], [-7.5, 0.9, 22.54], [-5.73, 4.54, 22.64], [-6.74, 2.76, 22.96], [-9.2, 5.14, 23.49], [-8.18, 3.81, 24.21], [-8.85, 0.69, 24.81], [-6.24, 2.41, 25.17], [-7.44, 3.41, 25.81], [-4.95, 1.37, 26.39], [-6.79, 4.69, 26.68], [-8.51, 2.58, 26.85], [-6.91, 3.93, 46.36], [-5.87, 2.68, 45.4], [-7.68, 2.36, 44.58], [-5.4, 3.73, 43.83], [-6.29, 5.29, 42.99], [-6.41, 1.5, 42.13], [-6.81, 4.16, 41.48], [-5.9, 2.64, 40.61], [-7.63, 2.48, 39.71], [-5.36, 3.81, 39.13], [-6.29, 5.29, 38.23], [-6.43, 1.47, 37.33], [-6.82, 4.12, 36.76], [-5.9, 2.64, 35.86], [-7.63, 2.48, 34.96], [-5.36, 3.81, 34.38], [-6.29, 5.29, 33.48], [-6.43, 1.5, 32.57], [-6.81, 4.15, 31.94], [-5.86, 2.66, 31.03], [-7.53, 2.66, 30.0], [-5.24, 3.79, 29.5], [-6.32, 5.21, 28.7], [-6.23, 1.59, 27.92], [-4.25, 2.6, 46.36], [-3.21, 1.35, 45.4], [-5.02, 1.04, 44.58], [-2.74, 2.41, 43.83], [-3.63, 3.96, 42.99], [-3.75, 0.18, 42.13], [-4.15, 2.83, 41.48], [-3.24, 1.31, 40.61], [-4.97, 1.15, 39.71], [-2.71, 2.48, 39.13], [-3.63, 3.96, 38.23], [-3.77, 0.14, 37.33], [-4.16, 2.8, 36.76], [-3.24, 1.31, 35.86], [-4.97, 1.15, 34.96], [-2.71, 2.48, 34.38], [-3.63, 3.96, 33.48], [-3.77, 0.12, 32.58], [-4.17, 2.8, 31.99], [-3.3, 1.27, 31.08], [-5.05, 1.03, 30.27], [-2.86, 2.52, 29.65], [-3.52, 4.07, 28.48], [-3.82, 0.34, 27.82], [-1.59, 1.28, 46.36], [-0.56, 0.02, 45.4], [-3.15, 5.02, 44.58], [-9.93, 1.08, 43.83], [-0.98, 2.63, 42.99], [-1.88, 4.16, 42.13], [-1.49, 1.5, 41.48], [-1.36, 5.29, 40.61], [-3.1, 5.13, 39.71], [-9.89, 1.15, 39.13], [-0.97, 2.64, 38.23], [-1.9, 4.12, 37.33], [-1.51, 1.47, 36.76], [-1.36, 5.29, 35.86], [-3.1, 5.13, 34.96], [-9.89, 1.15, 34.38], [-0.97, 2.64, 33.48], [-1.9, 4.14, 32.59], [-1.57, 1.48, 32.01], [-0.55, 0.02, 31.17], [-2.96, 5.27, 30.03], [-9.61, 1.41, 30.08], [-1.07, 2.42, 29.05], [-1.62, 3.65, 27.74], [-9.56, 5.26, 46.36], [-8.53, 4.0, 45.4], [-10.34, 3.69, 44.58], [-8.06, 5.06, 43.83], [-8.16, 1.3, 42.99], [-9.07, 2.83, 42.13], [-8.68, 0.17, 41.48], [-8.55, 3.96, 40.61], [-10.28, 3.8, 39.71], [-8.02, 5.13, 39.13], [-8.16, 1.31, 38.23], [-9.09, 2.8, 37.33], [-8.69, 0.14, 36.76], [-8.55, 3.96, 35.86], [-10.28, 3.8, 34.96], [-8.02, 5.13, 34.38], [-8.16, 1.31, 33.48], [-9.08, 2.78, 32.55], [-8.65, 0.07, 32.07], [-8.55, 3.97, 31.05], [-10.32, 3.87, 30.2], [-8.15, 5.14, 29.41], [-8.14, 1.45, 28.57], [-0.31, 1.1, 27.86]], "largest_force_eV_per_A": 0.055}, "notes_on_the_results": {"warnings": ["The interface has rearranged, moving an atom of F in MgF₂ by 2.0 Å. The work includes that, and another search could end elsewhere."]}, "run_times": ["structure search with the learned potential PET-MAD and D3 (184 atoms): 392 s on 16 vCPUs (Intel Xeon).", "r²SCAN+rVV10 potentials and edges of a bulk crystal in our DFT code, 2 runs (6 to 22 atoms): 3 to 8 s each on 16 vCPUs (AMD EPYC).", "HSE06 band edges of a bulk crystal in our DFT code, 2 runs (6 to 22 atoms): 5 to 21 s each on 16 vCPUs (Intel Xeon).", "r²SCAN+rVV10 relaxation of a slab in our DFT code, 3 runs (88 to 184 atoms): 58 to 246 s each on 16 vCPUs (AMD EPYC).", "r²SCAN+rVV10 single point of a slab in our DFT code, 3 runs (88 to 184 atoms): 40 to 145 s each on 16 vCPUs (Intel Xeon)."]}